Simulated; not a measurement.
{"formula": "V2Te", "space_group": "P4/nmm", "property": "orbital make-up of the electronic states", "method": {"name": "r²SCAN+rVV10, with Löwdin's projections of the states", "program": "our DFT code", "known_error": "In our tests on 61 crystals, our DFT code and VASP agreed within 0.05 eV on a centre and 1 point on a share nine times in ten, but another choice of orbitals often changes a share by 10 to 60% of itself, and typically moves a centre by 0.1 eV, or by 0.3 for an early metal's d and 0.7 for a metal's p."}, "notes": ["Our DFT code projects the states on free atoms' orbitals, made orthogonal by Löwdin's method, and our own script averages over energy, so counts and shares are approximate.", "A shell's centre is the mean energy of the middle 80% of its filled states, over all its element's atoms, and its marks are the means around their 10% and 90% points. Its count includes its share of the bonds, so a formally empty shell has one too.", "Energies are from the Fermi level, and states are counted down to −17 eV. A shell may have gaps between its marks, so its centre is a mean and needn't be a level. Weight in a distant band can pull a mark far out, and the centre too.", "Densities of states are of both spins, and are converged to about 5%, except beside narrow peaks and in dips. Those at the Fermi level are averaged over about 0.1 eV, so beside a steep edge they take in its tail.", "The rest of the states lies in shells that aren't named, such as most elements' outer s, or in no orbital, as between the atoms. Most metals' empty p shells aren't projected on, so their neighbours' counts and shares take in part of that weight.", "These states are calculated without spin–orbit coupling, which would split Te 5p.", "The remaining notes are on the crystal's structure and ground state.", "r²SCAN+rVV10 can give a metal moments that are too large, or that the real one lacks, and can choose the wrong order."], "caution": "The crystal's structure or ground state is in some doubt; see the notes after the results.", "values": {"filled_shells": {"V 3d": {"electrons_per_atom": 4.0, "centre_eV": -1.67, "lower_mark_eV": -3.7, "upper_mark_eV": -0.5}, "Te 5s": {"electrons_per_atom": 1.8, "centre_eV": -12.13, "lower_mark_eV": -13.8, "upper_mark_eV": -6.2}, "Te 5p": {"electrons_per_atom": 4.2, "centre_eV": -4.13, "lower_mark_eV": -6.7, "upper_mark_eV": -1.4}}, "states_at_the_fermi_level_per_eV_per_atom": 0.55, "mean_states_per_eV_per_atom_in_ranges_from_the_fermi_level": {"−1.5 to 0 eV": 1.0, "−0.3 to 0 eV": 0.56, "0 to 0.3 eV": 0.68, "0 to 1.5 eV": 0.97}, "shares_at_the_fermi_level_percent": {"V 3d": 83, "Te 5p": 11, "Te 5s": 1, "the rest": 5}, "states_at_the_fermi_level_per_eV_per_atom_of_its_element": {"V 3d": 0.69, "Te 5s": 0.016, "Te 5p": 0.18}}, "structure": {"origin_choice": 2, "cell": {"a": 3.237, "c": 10.495}, "sites": [["V", "2c", 0.25, 0.25, 0.0676], ["V", "2c", 0.25, 0.25, 0.8073], ["Te", "2c", 0.25, 0.25, 0.3388]], "relaxed_in": "r²SCAN+rVV10", "starting_structure": "a guess, made by putting other elements into a structure that a learned potential had relaxed, and scaling its cell"}, "ground_state": {"method": "r²SCAN+rVV10", "program": "our DFT code", "energy_above_hull_meV_per_atom": 221, "magnetic_order": "antiferromagnetic", "kind_of_order_is_decided_in_this_method": false}, "notes_on_the_results": {"notes": ["Within 1.5 eV of the Fermi level the density of states, per eV and atom and averaged over about 0.1 eV, is highest (1.83) at the lower end of that range. Within 1.5 eV of the Fermi level it is lowest (0.51) at −0.15 eV.", "The remaining notes are on the crystal's structure and ground state.", "The magnetic order is undecided, since the lowest states are too close to rank with confidence."]}, "run_times": {"this_property": ["Our DFT code, r²SCAN+rVV10 single point with density of states (12 atoms, 363 k-points, 1,600-point k-mesh for the density of states, spin-polarised): 40 s on 16 vCPUs (AMD EPYC)."]}}